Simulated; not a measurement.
{"property": "how strain changes a point defect's energies", "host": "polar Hf0.5Zr0.5O2 with its cations ordered", "formula": "HfZrO4", "defect": "Ta on a site of Hf paired with an interstitial O", "symbol": "Ta_Hf–O_i", "method": "Plane-wave PAW DFT, in a supercell of 144 sites with one k-point away from Γ, Gaussian smearing of 0.01 eV and no symmetry, at 0 K and without vibrations, dispersion or spin–orbit coupling. Each charge starts from its own lowest site, structure and spin, which a search of many sites, rebonded shapes and random moves had found in r²SCAN and HSE06, without strain and with an older build. HSE06 relaxed the atoms to 0.005 eV/Å without strain, and to 0.01 at each strain of the series. DD-r²SCAN and r²SCAN each moved the atoms again, without strain. Each method has its own lattice and elastic constants, and its cutoff's middle is 510 eV in HSE06, 570 eV in DD-r²SCAN and 570 eV in r²SCAN. DD-r²SCAN is a dielectric-dependent global hybrid on r²SCAN, whose 20.5% of exact exchange is the inverse of r²SCAN's optical permittivity. Each relaxed cell was searched for lower electronic states, with an open shell's net spin held. A strained one starts from the unstrained structure and magnetic order, so another form may come lower under strain. Dipoles come from the stress less the perfect supercell's, averaged over the defect's own symmetry. Charged formation energies have Kumagai and Oba's correction, with r²SCAN's static permittivity and its slope in the strain. Their dipoles take the band edge's own slope, in place of the program's estimated offset.", "known_error": "Against measurements, and as a share of their mean size, HSE06 missed the volumes of 12 dopants in Si, Ge, GaAs and diamond by 20% on average, the pressure shifts of 16 levels in Si, Ge, GaAs and InP by 19%, and the traceless dipoles of 6 defects in Si and diamond by 26%, with every clear sign right. Most of those levels' shifts are largely the band's own. No other host was checked, and so no oxide or nitride.", "definitions": "Strain and stress are positive in tension. The conventional cell's a lies along x and its b in the plane of x and y, and tensors are listed as xx, yy, zz, yz, xz and xy. The elastic dipole is minus the formation energy's slope in the strain, with the atoms' chemical potentials fixed. The relaxation volume is that energy's slope in the pressure, where 1 Å³ is 6.24 meV/GPa. It's the crystal's change of volume at a fixed number of sites. An atom's listed neighbours are only its nearest, and may leave out bonds that are over about a tenth longer. A charged defect's values depend on where its electrons go, and have the Fermi level tied to the valence band's top unless they name the conduction band. Where a strain splits either edge, dipoles and slopes take its mean, while the series takes the highest valence state and the lowest conduction one. Under biaxial strain the crystal is a film on the named plane with a free face, and under uniaxial stress a bar along the named direction with free sides, both by linear elasticity. The values hold only for the printed form and its copies under the host's symmetry. Any form on an unlike site or along an unlike bond wasn't strained, though it can lie close in energy and have slopes of the other sign.", "notes": ["By the search it can also take the charge -7, -4, -3 and +3, at which it wasn't strained.", "All the methods share a supercell and k-point that needn't have the host's symmetry. Where an unpaired electron has nearly equal orbitals to choose from, that can pick one or turn the dipole.", "At a biaxial strain of -2% in HSE06, the charge -1 may have changed its form, as an atom moved 0.34 Å."], "host_crystal": {"space_group": "Pc", "a_b_c_Å": {"HSE06": [5.256, 5.046, 5.072], "DD-r²SCAN": [5.242, 5.034, 5.059], "r²SCAN": [5.265, 5.051, 5.078]}, "β_in_HSE06_degrees": 90.2, "volume_per_atom_Å3": {"HSE06": 11.21, "DD-r²SCAN": 11.13, "r²SCAN": 11.25}, "bulk_modulus_GPa": {"HSE06": 215, "DD-r²SCAN": 227, "r²SCAN": 214}, "elastic_constants_in_HSE06_GPa": {"C11": 370, "C12": 141, "C13": 105, "C22": 415, "C23": 132, "C25": 3, "C33": 406, "C35": 3, "C44": 95, "C46": -2, "C55": 88, "C66": 130}, "band_gap_eV": {"HSE06": 5.63, "DD-r²SCAN": 6.36, "r²SCAN": 4.47}, "gap_under_pressure_meV_per_GPa": {"HSE06": 10.9, "DD-r²SCAN": 13.5, "r²SCAN": 13.0}, "dipole_to_add_per_unit_charge_for_the_conduction_band_in_HSE06_eV": [-0.3, 3.6, 4.3, 0.0, 0.6, 0.0]}, "states": [{"charge": 1, "net_spin_μB": 0, "structure_in_HSE06": {"point_group_within_0.1_Å": "1", "in_words": "One Ta has 7 O at 1.93 to 2.17 Å, and lies 0.22 Å from a site of Hf, which in the perfect crystal has 7 neighbours at a mean 2.15 Å. One O has 1 O at 1.41 Å, 1 Ta at 2.04 Å and 1 Zr at 2.18 Å, and lies 0.70 Å from a site of O, which in the perfect crystal has 3 neighbours at a mean 2.10 Å. One O has 1 O at 1.41 Å and 2 Zr at 2.09 to 2.13 Å, and lies 0.75 Å from a site of O, which in the perfect crystal has 3 neighbours at a mean 2.10 Å.", "nearest_atoms_Å": ["Ta -0.31 -0.80 -1.40", "O 0.09 0.62 0.01", "O 0.24 0.21 1.35", "O -1.18 0.81 -2.02", "O 0.73 -2.08 -2.49", "O -1.55 -1.62 -0.03", "O -1.82 -1.70 -2.49", "Zr -0.66 2.09 1.44", "O 1.40 0.25 -2.01", "Zr 2.15 -0.74 1.43", "O 0.98 -1.87 -0.01"]}, "Bader_charges_and_volumes_in_HSE06": "Ta +3.10 e and 8.8 Å³; O -0.70 e and 9.1 Å³; O -0.71 e and 9.4 Å³; the perfect host's Hf +2.78 e and 9.7 Å³; the perfect host's O -1.38 e and 11.9 Å³; the perfect host's Zr +2.74 e and 9.8 Å³", "elastic_dipole_eV": {"HSE06": [4.0, -1.7, 8.9, 4.8, 2.3, -3.9], "DD-r²SCAN": [3.3, -2.3, 8.5, 5.0, 2.6, -3.9], "r²SCAN": [3.7, -1.5, 8.7, 4.8, 2.4, -3.7]}, "relaxation_volume_Å3": {"HSE06": 3.0, "DD-r²SCAN": 2.5, "r²SCAN": 2.9}, "relaxation_volume_with_the_Fermi_level_at_the_conduction_band_Å3": {"HSE06": 4.7, "DD-r²SCAN": 4.6, "r²SCAN": 5.0}, "slopes_of_the_formation_energy": {"meV_per_%_of_biaxial_strain": {"(0 0 1)": {"HSE06": 30, "DD-r²SCAN": 41, "r²SCAN": 30}}, "meV_per_%_of_strain_under_uniaxial_stress": {"[1 0 0]": {"HSE06": -30, "DD-r²SCAN": -26, "r²SCAN": -27}}}}, {"charge": -1, "net_spin_μB": 0, "structure_in_HSE06": {"point_group_within_0.1_Å": "1", "in_words": "One Ta has 8 O at 1.95 to 2.29 Å, and lies on a site of Hf, which in the perfect crystal has 7 neighbours at a mean 2.15 Å. One O has 1 Hf at 2.05 Å, 1 Zr at 2.07 Å, 1 Hf at 2.21 Å, 3 O at 2.28 to 2.42 Å and 1 Zr at 2.60 Å, and lies 0.94 Å from a site of O, which in the perfect crystal has 3 neighbours at a mean 2.10 Å. One O lies between the sites, with 1 Ta at 2.03 Å, 2 Zr at 2.08 to 2.11 Å and 4 O at 2.28 to 2.38 Å. The host's other largest moves are O by 0.47 Å and O by 0.39 Å.", "nearest_atoms_Å": ["Ta -0.29 -0.66 1.96", "O 0.42 0.83 -1.99", "O -0.11 -0.14 0.00", "O -1.23 1.02 1.67", "O 1.54 0.15 1.69", "Hf -0.32 -0.67 -3.16", "Zr -0.60 1.84 -0.50", "Zr 1.86 -0.68 -0.43", "O -1.68 -1.63 3.20", "O 0.10 0.25 3.84", "O 0.71 -2.21 0.84", "O 0.86 -2.04 3.26", "Hf 2.12 1.88 -2.95", "O -1.95 -1.70 0.76", "O 1.40 0.31 -4.06", "O 0.97 3.18 -1.76"]}, "Bader_charges_and_volumes_in_HSE06": "Ta +3.09 e and 8.6 Å³; O -1.34 e and 10.7 Å³; O -1.27 e and 10.0 Å³", "elastic_dipole_eV": {"HSE06": [-2.9, 0.0, 11.2, 5.3, 1.6, -1.2], "DD-r²SCAN": [-3.6, -0.5, 11.6, 5.5, 1.7, -1.2], "r²SCAN": [-3.1, -0.1, 11.8, 5.2, 1.6, -1.2]}, "relaxation_volume_Å3": {"HSE06": 2.0, "DD-r²SCAN": 1.9, "r²SCAN": 2.2}, "relaxation_volume_with_the_Fermi_level_at_the_conduction_band_Å3": {"HSE06": 0.2, "DD-r²SCAN": -0.3, "r²SCAN": 0.1}, "slopes_of_the_formation_energy": {"meV_per_%_of_biaxial_strain": {"(0 0 1)": {"HSE06": 95, "DD-r²SCAN": 110, "r²SCAN": 103}}, "meV_per_%_of_strain_under_uniaxial_stress": {"[1 0 0]": {"HSE06": 47, "DD-r²SCAN": 54, "r²SCAN": 51}}}}, {"charge": -2, "net_spin_μB": 1, "structure_in_HSE06": {"point_group_within_0.04_Å": "1", "in_words": "One Ta has 7 O at 2.01 to 2.35 Å, and lies 0.28 Å from a site of Hf, which in the perfect crystal has 7 neighbours at a mean 2.15 Å. One O has 2 Zr at 2.09 to 2.21 Å, 1 Hf at 2.12 Å, 4 O at 2.27 to 2.48 Å and 1 Ta at 2.35 Å, and lies 0.85 Å from a site of O, which in the perfect crystal has 3 neighbours at a mean 2.11 Å. One O lies between the sites, with 1 Ta at 2.01 Å, 1 Zr at 2.10 Å, 1 Hf at 2.13 Å and 3 O at 2.27 to 2.37 Å. The host's other largest moves are O by 0.35 Å and O by 0.32 Å. The largest moments, in μB, are 0.69 on Ta.", "nearest_atoms_Å": ["Ta -1.05 -0.56 0.37", "O 0.14 0.81 -1.13", "O 0.90 -0.26 0.72", "O -2.21 0.94 -0.35", "Zr 1.01 -0.68 2.77", "Hf 1.30 1.80 0.34", "O -0.90 0.24 2.31", "Zr 0.99 -0.63 -2.38", "O -0.20 -1.91 -1.03", "O -2.64 -1.57 1.45", "Zr -1.47 1.89 -2.17", "O -0.13 -2.20 1.55", "O 1.85 1.17 2.36", "O -0.74 0.34 -3.28", "O -0.32 3.21 -1.05"]}, "Bader_charges_and_volumes_in_HSE06": "Ta +2.65 e and 10.5 Å³; O -1.34 e and 10.5 Å³; O -1.29 e and 9.6 Å³", "elastic_dipole_eV": {"HSE06": [1.8, 5.2, 16.3, 4.0, 0.0, -1.8], "DD-r²SCAN": [1.6, 5.5, 17.0, 3.9, -0.6, -1.9], "r²SCAN": [2.1, 5.5, 17.0, 3.9, 0.3, -1.9]}, "relaxation_volume_Å3": {"HSE06": 5.7, "DD-r²SCAN": 5.8, "r²SCAN": 6.2}, "relaxation_volume_with_the_Fermi_level_at_the_conduction_band_Å3": {"HSE06": 2.2, "DD-r²SCAN": 1.5, "r²SCAN": 2.0}, "slopes_of_the_formation_energy": {"meV_per_%_of_biaxial_strain": {"(0 0 1)": {"HSE06": 25, "DD-r²SCAN": 31, "r²SCAN": 26}}, "meV_per_%_of_strain_under_uniaxial_stress": {"[1 0 0]": {"HSE06": 24, "DD-r²SCAN": 30, "r²SCAN": 25}}}}], "levels": [{"transition": "(+1/-1)", "above_the_valence_band_eV": {"HSE06": 2.14, "DD-r²SCAN": 2.43, "r²SCAN": 1.29}, "growth_of_its_distance_from_the_valence_band_meV_per_GPa": {"HSE06": -3, "DD-r²SCAN": -2, "r²SCAN": -2}, "growth_of_its_distance_from_the_conduction_band_meV_per_GPa": {"HSE06": 14, "DD-r²SCAN": 15, "r²SCAN": 15}}, {"transition": "(-1/-2)", "above_the_valence_band_eV": {"HSE06": 4.93, "DD-r²SCAN": 5.29, "r²SCAN": 4.19}, "growth_of_its_distance_from_the_valence_band_meV_per_GPa": {"HSE06": 23, "DD-r²SCAN": 24, "r²SCAN": 25}, "growth_of_its_distance_from_the_conduction_band_meV_per_GPa": {"HSE06": -12, "DD-r²SCAN": -11, "r²SCAN": -12}}], "agreement_of_the_methods": "Each of the defect's volumes and slopes has 3 methods. Of the 14 that aren't close to zero, they agree on every sign, and their range is a median 14% of the largest size. They agree on the order of the charges' volumes.", "series_in_HSE06": {"hydrostatic_pressure": {"volume_change_%": [-1.5, 0.0, 1.5], "pressure_GPa": [3.38, 0.0, -3.06], "band_gap_eV": [5.668, 5.627, 5.598], "charge_+1": {"change_in_formation_energy_meV": [56, 0, -67], "the_same_at_the_conduction_band_meV": [97, 0, -96], "mean_distance_from_Ta_to_its_6_nearest_O_Å": [2.017, 2.023, 2.03], "mean_distance_from_O_to_its_1_nearest_O_Å": [1.407, 1.409, 1.412]}, "charge_-1": {"change_in_formation_energy_meV": [35, 0, -44], "mean_distance_from_Ta_to_its_6_nearest_O_Å": [2.06, 2.062, 2.063], "mean_distance_from_O_to_its_2_nearest_Hf_Å": [2.123, 2.13, 2.139], "mean_distance_from_O_to_its_1_nearest_Ta_Å": [2.017, 2.027, 2.037]}, "charge_-2": {"change_in_formation_energy_meV": [111, 0, -117], "mean_distance_from_Ta_to_its_6_nearest_O_Å": [2.106, 2.109, 2.112], "mean_distance_from_O_to_its_2_nearest_Zr_Å": [2.134, 2.148, 2.165], "mean_distance_from_O_to_its_1_nearest_Ta_Å": [2.011, 2.006, 2.002]}, "(+1/-1)_above_the_valence_band_eV": [2.13, 2.141, 2.153], "(-1/-2)_above_the_valence_band_eV": [5.005, 4.929, 4.855]}, "biaxial_strain_on_(0 0 1)": {"strain_%": [-2.0, -1.0, 0.0, 1.0, 2.0], "stress_GPa": [-10.21, -4.89, 0.0, 4.36, 8.01], "volume_change_per_unit_strain": 1.42, "band_gap_eV": [5.648, 5.638, 5.627, 5.625, 5.643], "rise_of_the_valence_top_beyond_its_mean_slope_meV": [0, -1, 0, -4, -19], "charge_+1": {"change_in_formation_energy_meV": [-73, -34, 0, 22, 27], "the_same_at_the_conduction_band_meV": [-51, -22, 0, 20, 43], "mean_distance_from_Ta_to_its_6_nearest_O_Å": [2.009, 2.016, 2.023, 2.03, 2.038], "mean_distance_from_O_to_its_1_nearest_O_Å": [1.407, 1.408, 1.409, 1.411, 1.414]}, "charge_-1": {"change_in_formation_energy_meV": [-291, -116, 0, 69, 70], "mean_distance_from_Ta_to_its_6_nearest_O_Å": [2.065, 2.062, 2.062, 2.06, 2.053], "mean_distance_from_O_to_its_2_nearest_Hf_Å": [2.12, 2.118, 2.13, 2.149, 2.172], "mean_distance_from_O_to_its_1_nearest_Ta_Å": [2.037, 2.033, 2.027, 2.022, 2.013]}, "charge_-2": {"change_in_formation_energy_meV": [-136, -46, 0, 5, -25], "mean_distance_from_Ta_to_its_6_nearest_O_Å": [2.103, 2.107, 2.109, 2.112, 2.114], "mean_distance_from_O_to_its_2_nearest_Zr_Å": [2.118, 2.131, 2.148, 2.169, 2.181], "mean_distance_from_O_to_its_1_nearest_Ta_Å": [2.002, 2.005, 2.006, 2.01, 2.016]}, "(+1/-1)_above_the_valence_band_eV": [2.031, 2.099, 2.141, 2.164, 2.162], "(-1/-2)_above_the_valence_band_eV": [5.084, 4.999, 4.929, 4.865, 4.833]}, "uniaxial_stress_along_[1 0 0]": {"strain_%": [-1.0, 0.0, 1.0], "stress_GPa": [-3.24, 0.0, 2.98], "volume_change_per_unit_strain": 0.55, "band_gap_eV": [5.607, 5.627, 5.648], "charge_+1": {"change_in_formation_energy_meV": [29, 0, -32], "the_same_at_the_conduction_band_meV": [9, 0, -10], "mean_distance_from_Ta_to_its_6_nearest_O_Å": [2.021, 2.023, 2.026], "mean_distance_from_O_to_its_1_nearest_O_Å": [1.408, 1.409, 1.41]}, "charge_-1": {"change_in_formation_energy_meV": [-54, 0, 37], "mean_distance_from_Ta_to_its_6_nearest_O_Å": [2.064, 2.062, 2.06], "mean_distance_from_O_to_its_2_nearest_Hf_Å": [2.121, 2.13, 2.142], "mean_distance_from_O_to_its_1_nearest_Ta_Å": [2.031, 2.027, 2.023]}, "charge_-2": {"change_in_formation_energy_meV": [-36, 0, 12], "mean_distance_from_Ta_to_its_6_nearest_O_Å": [2.11, 2.109, 2.109], "mean_distance_from_O_to_its_2_nearest_Zr_Å": [2.135, 2.148, 2.163], "mean_distance_from_O_to_its_1_nearest_Ta_Å": [2.004, 2.006, 2.01]}, "(+1/-1)_above_the_valence_band_eV": [2.099, 2.141, 2.175], "(-1/-2)_above_the_valence_band_eV": [4.947, 4.929, 4.904]}}, "run_times": ["HSE06 relaxation and search for lower states of the perfect supercell, in the DFT code (144 atoms): 38 s on one H100.", "HSE06 relaxation and search for lower states, in the DFT code, 3 runs (145 atoms): 41 s each on one H100.", "HSE06 relaxations and searches for lower states under strain of the perfect supercell, in the DFT code, 2 runs (144 atoms): 71 to 140 s each on one H200.", "HSE06 relaxations and searches for lower states under strain of the perfect supercell, in the DFT code (144 atoms): 72 s on one H100.", "HSE06 relaxations and searches for lower states under strain, in the DFT code, 3 runs (145 atoms): 266 to 268 s each on one H100.", "DD-r²SCAN relaxation and search for lower states of the perfect supercell, in the DFT code (144 atoms): 51 s on one H100.", "DD-r²SCAN relaxation and search for lower states, in the DFT code, 3 runs (145 atoms): 51 to 52 s each on one H100.", "r²SCAN relaxation and search for lower states of the perfect supercell, in the DFT code (144 atoms): 185 s on 8 vCPUs (AMD EPYC).", "r²SCAN relaxation and search for lower states, in the DFT code, 3 runs (145 atoms): 292 to 525 s each on 8 vCPUs (AMD EPYC 9755)."]}